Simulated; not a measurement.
{"material": "Pnma CaH₂(011) on Fm-3m RbF(100)", "family": "junctions of semiconductors and insulators", "design": {"substrate": "RbF", "film": "CaH2", "fit": 1}, "method": "One abrupt interface between two stoichiometric slabs in vacuum, at 0 K, with the film strained to the substrate. Indices are on the axes of each space group's standard setting. Each crystal was relaxed beforehand in r²SCAN+rVV10 in VASP. The learned potential PET-MAD ranked its faces and endings, and with D3 chose the arrangement, and but for magnetic metals and some other magnets set the film's thinning and inner displacements and each slab's far face, which DFT holds as they are. r²SCAN+rVV10 in our DFT code (PAW, 480 eV, dipole correction) relaxed up to 6 Å on each side of the interface, and the same atoms of each slab alone, for up to three pairs of endings. The values are those of the pair with the highest work of separation less the cost of its two cuts, which is the potential's less what the bare slabs gain in DFT. Band edges are those of the unstrained bulk crystals in HSE06, plus any spin–orbit shift from r²SCAN in VASP, lined up by the atoms' potentials in each slab's middle, and followed to the interface along any field there.", "check_against_measurements": {"summary": "The valence offsets were compared with published measurements on 103 pairs, whatever face was measured, and the conduction offsets on 40, many of them derived from measured gaps. They were 0.91 and 0.93 eV off (root mean square). Half of the valence offsets were within 0.38 eV, but 19 missed by over 1 eV, and the worst by 3.9 eV. Sorted afterwards, those with a face that is said to be made neutral by a partly filled plane, or with a warning of a field, did no better than predicting no change, and those with a gap of over 6 eV were about 1.2 eV off. The work and the dipole are unchecked. About a fifth of the library was added after this comparison: most of its magnets, ordered alloys and semimetals, every crystal of over 24 atoms, and those with Pr, Nd or a noble gas.", "properties": {"valence offset": {"bar": "missed, with a mean error in a change of 0.92 eV, against a bar of 0.35 and 1.76 for predicting no change", "least_change_taken_as_resolved": "0.95 eV"}, "conduction offset": {"bar": "missed, with a mean error in a change of 0.70 eV, against a bar of 0.35 and 1.42 for predicting no change", "least_change_taken_as_resolved": "0.95 eV"}}}, "known_limit": "Our DFT code often warns that a k-mesh, which is shifted off Γ, lacks the crystal's symmetry. For 107 bulk crystals with that warning, the HSE06 gaps were within 0.1 eV of VASP's. Its effect on the slabs is untested.", "warnings": ["Nothing tests how far the two crystals would react in time, or whether this interface could be grown. Other faces, endings or oxygen contents can give very different values."], "substrate": {"formula": "RbF", "space_group": "Fm-3m", "lattice_lengths_A": [5.588, 5.588, 5.588], "face": "(100)", "cells_in_the_ending": 1, "outer_planes_before_relaxing": "RbF, RbF at 2.8 Å", "on_the_relaxed_bare_face": "each element's outermost atom lies at a depth of 0.0 Å for Rb and 0.1 Å for F", "hse06_gap_eV": 7.74, "r2scan_rvv10_gap_without_spin_orbit_coupling_eV": 6.35, "spin_orbit_coupling_included": true, "bare_ionisation_energy_eV": 7.3, "bare_electron_affinity_eV": -0.44}, "film": {"formula": "CaH2", "space_group": "Pnma", "lattice_lengths_A": [5.885, 3.543, 6.763], "face": "(011)", "cells_in_the_ending": 1, "outer_planes_before_relaxing": "H₂, Ca₂H₂ at 0.8 Å, Ca₂H₂ at 1.8 Å, H₂ at 2.7 Å", "on_the_relaxed_bare_face": "each element's outermost atom lies at a depth of 0.0 Å for H and 0.7 Å for Ca", "note": "The lattice lengths are the unstrained crystal's, and the bare levels the strained film's.", "hse06_gap_eV": 4.13, "r2scan_rvv10_gap_without_spin_orbit_coupling_eV": 3.54, "spin_orbit_coupling_included": false, "bare_ionisation_energy_eV": 5.63, "bare_electron_affinity_eV": 1.5}, "fit": "2 cells of CaH₂(011) on 6 of RbF(100), with [01-1] along [011], in 93.7 Å² and 228 atoms; the film is strained by +3.5% and +0.7% in the plane and −0.9% along its normal", "values": {"valence_offset_eV": 4.05, "conduction_offset_eV": 0.44, "work_of_separation_J_per_m2": 0.48, "shortest_distance_across_A": 2.34, "interface_dipole_eV": 2.37, "alignment": "staggered (type II), with the lower conduction edge in RbF and the higher valence edge in CaH₂"}, "standard_errors": {}, "definitions": {"valence_offset_eV": "The film's valence edge less the substrate's.", "conduction_offset_eV": "The film's conduction edge less the substrate's.", "work_of_separation_J_per_m2": "The energy to part the interface into two relaxed slabs, with the film still strained.", "shortest_distance_across_A": "The shortest distance between an atom of the substrate and one of the film.", "interface_dipole_eV": "How far joining raises the film's levels against the substrate's, from where a common vacuum level puts them."}, "search": ["the learned potential PET-MAD, with D3's dispersion, relaxed 32 placings, and has a work of separation of 0.61 J/m² for this one", "RbF ends, before relaxing and in one cell of its face, in RbF, RbF at 2.8 Å", "CaH₂ ends, before relaxing and in one cell of its face, in H₂, Ca₂H₂ at 0.8 Å, Ca₂H₂ at 1.8 Å, H₂ at 2.7 Å"], "other_endings": [], "bonding": "shortest distance across 2.34 Å (Ca–F, the film's atom first); contacts within 1.17 times their covalent radii and 0.7 Å of both atoms' shortest: Ca–F 4.3 per nm² at 2.34 Å, H–Rb 6.4 per nm² at 2.61–2.93 Å", "structure": {"cell_A": [[7.903, 0.0, 0.0], [0.0, 11.854, 0.0], [0.0, 0.0, 50.4]], "symbols": "Rb F Rb F Rb F Rb F Rb F Rb F Rb F Rb F Rb F Rb F Rb F Rb F Rb F Rb F Rb F Rb F Rb F Rb F Rb F Rb F Rb F Rb F Rb F Rb F Rb F Rb F Rb F Rb F Rb F Rb F Rb F Rb F Rb F Rb F Rb F Rb F Rb F Rb F Rb F Rb F Rb F Rb F H H H H Ca Ca Ca Ca H H H H H H H H Ca Ca Ca Ca H H H H H H H H Ca Ca Ca Ca H H H H H H H H Ca Ca Ca Ca H H H H H H H H Ca Ca Ca Ca H H H H H H H H Ca Ca Ca Ca H H H H H H H H Ca Ca Ca Ca H H H H H H H H Ca Ca Ca Ca H H H H H H H H Ca Ca Ca Ca H H H H H H H H Ca Ca Ca Ca H H H H H H H H Ca Ca Ca Ca H H H H H H H H Ca Ca Ca Ca H H H H", "substrate_atoms": 84, "positions_from_the_learned_potential_A": [[3.95, 3.95, 6.81], [1.98, 1.98, 6.87], [1.99, 1.98, 9.62], [0.0, 3.96, 9.59], [0.0, 0.0, 12.41], [1.98, 1.98, 12.41], [1.98, 1.98, 15.21], [3.95, 0.0, 15.21], [0.0, 0.0, 18.0], [1.98, 1.98, 18.0], [2.0, 1.95, 20.66], [7.9, 11.76, 20.73], [7.87, 0.15, 23.45], [2.01, 1.88, 23.28], [3.95, 7.9, 6.81], [1.98, 5.93, 6.87], [1.99, 5.94, 9.62], [0.0, 7.91, 9.59], [0.0, 3.95, 12.41], [1.98, 5.93, 12.41], [1.98, 5.93, 15.21], [3.95, 3.95, 15.21], [0.0, 3.95, 18.0], [1.98, 5.93, 18.0], [2.0, 5.94, 20.8], [0.05, 4.01, 20.89], [0.07, 3.78, 23.65], [2.12, 5.69, 24.35], [3.95, 0.0, 6.81], [1.98, 9.88, 6.87], [1.99, 9.89, 9.62], [0.0, 0.0, 9.59], [0.0, 7.9, 12.41], [1.98, 9.88, 12.41], [1.98, 9.88, 15.21], [3.95, 7.9, 15.21], [0.0, 7.9, 18.0], [1.98, 9.88, 18.0], [1.99, 9.88, 20.88], [0.02, 7.88, 21.14], [0.01, 7.84, 24.0], [1.87, 10.14, 24.18], [0.0, 3.95, 6.81], [5.93, 1.98, 6.87], [5.94, 1.98, 9.62], [3.95, 3.96, 9.59], [3.95, 0.0, 12.41], [5.93, 1.98, 12.41], [5.93, 1.98, 15.21], [7.9, 0.0, 15.21], [3.95, 0.0, 18.0], [5.93, 1.98, 18.0], [5.95, 1.97, 20.67], [4.0, 11.77, 20.89], [4.02, 0.14, 23.65], [5.97, 2.04, 23.29], [0.0, 7.9, 6.81], [5.93, 5.93, 6.87], [5.94, 5.94, 9.62], [3.95, 7.91, 9.59], [3.95, 3.95, 12.41], [5.93, 5.93, 12.41], [5.93, 5.93, 15.21], [7.9, 3.95, 15.21], [3.95, 3.95, 18.0], [5.93, 5.93, 18.0], [5.95, 5.91, 20.89], [3.96, 4.02, 20.73], [3.92, 3.77, 23.44], [5.83, 5.63, 24.16], [0.0, 0.0, 6.81], [5.93, 9.88, 6.87], [5.94, 9.89, 9.62], [3.95, 0.0, 9.59], [3.95, 7.9, 12.41], [5.93, 9.88, 12.41], [5.93, 9.88, 15.21], [7.9, 7.9, 15.21], [3.95, 7.9, 18.0], [5.93, 9.88, 18.0], [5.95, 9.84, 20.8], [3.97, 7.9, 21.15], [3.94, 7.93, 23.99], [6.06, 10.07, 24.34], [4.68, 2.92, 43.58], [0.73, 0.95, 43.59], [6.92, 10.29, 43.12], [2.97, 11.36, 43.11], [2.85, 1.79, 42.83], [6.8, 2.08, 42.84], [4.9, 10.69, 42.15], [0.95, 10.96, 42.15], [0.93, 2.78, 41.99], [4.88, 1.08, 41.99], [3.39, 9.32, 41.07], [7.34, 0.48, 41.07], [6.32, 3.21, 40.73], [2.37, 0.65, 40.73], [0.85, 10.25, 39.96], [4.8, 11.4, 39.96], [4.6, 1.82, 39.8], [0.65, 2.05, 39.8], [6.8, 10.9, 39.02], [2.85, 10.75, 39.02], [2.63, 2.56, 38.81], [6.58, 1.31, 38.81], [5.09, 9.5, 38.08], [1.14, 0.29, 38.08], [0.18, 3.26, 37.62], [4.13, 0.61, 37.62], [2.61, 10.19, 36.85], [6.57, 11.45, 36.85], [6.32, 1.88, 36.69], [2.37, 1.99, 36.69], [0.65, 10.88, 35.9], [4.6, 10.77, 35.89], [4.36, 2.57, 35.74], [0.4, 1.31, 35.74], [6.79, 9.5, 34.97], [2.84, 0.29, 34.96], [1.88, 3.26, 34.51], [5.83, 0.61, 34.51], [4.31, 10.19, 33.74], [0.36, 11.45, 33.74], [0.12, 1.88, 33.58], [4.07, 1.99, 33.58], [2.35, 10.88, 32.78], [6.3, 10.77, 32.78], [6.06, 2.57, 32.63], [2.1, 1.31, 32.63], [0.59, 9.5, 31.86], [4.54, 0.29, 31.85], [3.58, 3.26, 31.4], [7.53, 0.61, 31.4], [6.03, 10.22, 30.66], [2.08, 11.44, 30.65], [1.84, 1.86, 30.45], [5.79, 2.01, 30.45], [4.06, 10.95, 29.63], [0.11, 10.75, 29.64], [7.78, 2.54, 29.51], [3.83, 1.34, 29.51], [2.31, 9.5, 28.75], [6.26, 0.25, 28.74], [5.28, 3.31, 28.45], [1.33, 0.56, 28.43], [7.76, 9.93, 27.44], [3.73, 11.63, 27.36], [3.66, 2.04, 27.34], [7.6, 1.84, 27.34], [5.82, 10.79, 26.49], [1.83, 10.55, 26.43], [1.62, 2.59, 26.24], [5.57, 1.28, 26.24], [3.89, 9.64, 26.09], [0.01, 0.02, 26.09], [4.68, 8.85, 43.58], [0.73, 6.87, 43.59], [6.92, 4.36, 43.12], [2.97, 5.44, 43.11], [2.85, 7.72, 42.83], [6.8, 8.01, 42.84], [4.9, 4.77, 42.15], [0.95, 5.03, 42.15], [0.93, 8.71, 41.99], [4.88, 7.01, 41.99], [3.39, 3.39, 41.07], [7.34, 6.4, 41.07], [6.32, 9.14, 40.73], [2.37, 6.58, 40.73], [0.85, 4.33, 39.96], [4.8, 5.47, 39.96], [4.6, 7.75, 39.8], [0.65, 7.98, 39.8], [6.8, 4.98, 39.02], [2.85, 4.82, 39.02], [2.63, 8.48, 38.81], [6.58, 7.24, 38.81], [5.09, 3.58, 38.08], [1.14, 6.22, 38.08], [0.18, 9.19, 37.62], [4.13, 6.54, 37.62], [2.61, 4.27, 36.85], [6.57, 5.52, 36.85], [6.32, 7.81, 36.69], [2.37, 7.92, 36.69], [0.65, 4.96, 35.9], [4.6, 4.84, 35.89], [4.36, 8.49, 35.74], [0.4, 7.24, 35.74], [6.79, 3.58, 34.97], [2.84, 6.22, 34.96], [1.88, 9.19, 34.51], [5.83, 6.54, 34.51], [4.31, 4.27, 33.74], [0.36, 5.52, 33.74], [0.12, 7.81, 33.58], [4.07, 7.92, 33.58], [2.35, 4.96, 32.78], [6.3, 4.84, 32.78], [6.06, 8.49, 32.63], [2.1, 7.24, 32.63], [0.59, 3.58, 31.86], [4.54, 6.22, 31.85], [3.58, 9.19, 31.4], [7.53, 6.54, 31.4], [6.04, 4.29, 30.65], [2.08, 5.5, 30.66], [1.84, 7.78, 30.5], [5.8, 7.95, 30.5], [4.06, 4.98, 29.64], [0.11, 4.78, 29.63], [7.8, 8.48, 29.6], [3.85, 7.25, 29.6], [2.3, 3.63, 28.73], [6.26, 6.24, 28.75], [5.3, 9.31, 28.48], [1.35, 6.42, 28.48], [7.67, 4.1, 27.34], [3.81, 5.8, 27.44], [3.71, 7.98, 27.52], [7.66, 7.76, 27.52], [5.78, 5.2, 26.41], [1.87, 4.94, 26.49], [1.71, 8.19, 26.38], [5.67, 7.56, 26.38], [3.96, 3.86, 26.08], [7.85, 6.1, 26.08]], "relaxed_positions_A": [[3.95, 3.95, 6.81], [1.98, 1.98, 6.87], [1.99, 1.98, 9.62], [0.0, 3.96, 9.59], [0.0, 0.0, 12.41], [1.98, 1.98, 12.41], [1.98, 1.98, 15.21], [3.95, 0.0, 15.21], [0.0, 0.0, 18.0], [1.98, 1.98, 18.0], [1.99, 1.95, 20.66], [7.9, 11.76, 20.69], [7.85, 0.16, 23.47], [1.99, 1.88, 23.23], [3.95, 7.9, 6.81], [1.98, 5.93, 6.87], [1.99, 5.94, 9.62], [0.0, 7.91, 9.59], [0.0, 3.95, 12.41], [1.98, 5.93, 12.41], [1.98, 5.93, 15.21], [3.95, 3.95, 15.21], [0.0, 3.95, 18.0], [1.98, 5.93, 18.0], [1.99, 5.93, 20.88], [0.03, 4.01, 20.83], [0.04, 3.75, 23.73], [2.09, 5.66, 24.28], [3.95, 0.0, 6.81], [1.98, 9.88, 6.87], [1.99, 9.89, 9.62], [0.0, 0.0, 9.59], [0.0, 7.9, 12.41], [1.98, 9.88, 12.41], [1.98, 9.88, 15.21], [3.95, 7.9, 15.21], [0.0, 7.9, 18.0], [1.98, 9.88, 18.0], [1.98, 9.88, 20.96], [0.01, 7.88, 21.04], [-0.02, 7.85, 24.03], [1.86, 10.15, 24.13], [0.0, 3.95, 6.81], [5.93, 1.98, 6.87], [5.94, 1.98, 9.62], [3.95, 3.96, 9.59], [3.95, 0.0, 12.41], [5.93, 1.98, 12.41], [5.93, 1.98, 15.21], [7.9, 0.0, 15.21], [3.95, 0.0, 18.0], [5.93, 1.98, 18.0], [5.94, 1.97, 20.67], [3.98, 11.77, 20.83], [3.99, 0.16, 23.73], [5.94, 2.04, 23.23], [0.0, 7.9, 6.81], [5.93, 5.93, 6.87], [5.94, 5.94, 9.62], [3.95, 7.91, 9.59], [3.95, 3.95, 12.41], [5.93, 5.93, 12.41], [5.93, 5.93, 15.21], [7.9, 3.95, 15.21], [3.95, 3.95, 18.0], [5.93, 5.93, 18.0], [5.94, 5.91, 20.97], [3.95, 4.02, 20.69], [3.9, 3.75, 23.46], [5.81, 5.62, 24.13], [0.0, 0.0, 6.81], [5.93, 9.88, 6.87], [5.94, 9.89, 9.62], [3.95, 0.0, 9.59], [3.95, 7.9, 12.41], [5.93, 9.88, 12.41], [5.93, 9.88, 15.21], [7.9, 7.9, 15.21], [3.95, 7.9, 18.0], [5.93, 9.88, 18.0], [5.94, 9.85, 20.88], [3.96, 7.9, 21.04], [3.93, 7.91, 24.03], [6.03, 10.1, 24.28], [4.69, 2.92, 43.59], [0.74, 0.95, 43.59], [6.93, 10.29, 43.12], [2.99, 11.37, 43.12], [2.86, 1.79, 42.84], [6.81, 2.09, 42.84], [4.91, 10.7, 42.15], [0.96, 10.96, 42.15], [0.94, 2.79, 41.99], [4.89, 1.09, 41.99], [3.4, 9.32, 41.07], [7.35, 0.48, 41.07], [6.33, 3.22, 40.73], [2.38, 0.66, 40.73], [0.86, 10.26, 39.97], [4.82, 11.41, 39.96], [4.61, 1.82, 39.8], [0.66, 2.06, 39.8], [6.81, 10.91, 39.02], [2.86, 10.76, 39.02], [2.64, 2.56, 38.82], [6.59, 1.32, 38.82], [5.1, 9.51, 38.08], [1.15, 0.3, 38.08], [0.19, 3.26, 37.63], [4.14, 0.61, 37.63], [2.62, 10.2, 36.85], [6.58, 11.46, 36.85], [6.33, 1.89, 36.7], [2.38, 2.0, 36.7], [0.66, 10.89, 35.9], [4.61, 10.78, 35.9], [4.37, 2.57, 35.74], [0.41, 1.32, 35.74], [6.81, 9.51, 34.97], [2.85, 0.3, 34.97], [1.89, 3.26, 34.52], [5.84, 0.61, 34.51], [4.33, 10.2, 33.74], [0.38, 11.46, 33.74], [0.13, 1.89, 33.58], [4.09, 2.0, 33.58], [2.36, 10.89, 32.79], [6.31, 10.78, 32.79], [6.07, 2.57, 32.63], [2.12, 1.32, 32.63], [0.6, 9.51, 31.86], [4.55, 0.3, 31.86], [3.59, 3.26, 31.4], [7.54, 0.61, 31.4], [6.03, 10.24, 30.65], [2.08, 11.44, 30.64], [1.85, 1.86, 30.47], [5.8, 2.02, 30.47], [4.06, 10.96, 29.64], [0.11, 10.75, 29.65], [7.8, 2.54, 29.5], [3.84, 1.34, 29.5], [2.29, 9.5, 28.72], [6.25, 0.26, 28.7], [5.3, 3.33, 28.42], [1.34, 0.55, 28.41], [7.75, 9.92, 27.39], [3.71, 11.65, 27.29], [3.68, 2.05, 27.36], [7.63, 1.84, 27.36], [5.82, 10.79, 26.5], [1.84, 10.54, 26.44], [1.64, 2.6, 26.2], [5.59, 1.28, 26.2], [3.9, 9.64, 26.08], [0.03, 0.03, 26.07], [4.69, 8.85, 43.59], [0.74, 6.88, 43.59], [6.93, 4.37, 43.12], [2.99, 5.44, 43.12], [2.86, 7.72, 42.84], [6.81, 8.01, 42.84], [4.91, 4.77, 42.15], [0.96, 5.04, 42.15], [0.94, 8.72, 41.99], [4.89, 7.02, 41.99], [3.4, 3.4, 41.07], [7.35, 6.41, 41.07], [6.33, 9.15, 40.73], [2.38, 6.59, 40.73], [0.86, 4.33, 39.97], [4.82, 5.48, 39.96], [4.61, 7.75, 39.8], [0.66, 7.98, 39.8], [6.81, 4.98, 39.02], [2.86, 4.83, 39.02], [2.64, 8.49, 38.82], [6.59, 7.25, 38.82], [5.1, 3.58, 38.08], [1.15, 6.23, 38.08], [0.19, 9.19, 37.63], [4.14, 6.54, 37.63], [2.62, 4.27, 36.85], [6.58, 5.53, 36.85], [6.33, 7.81, 36.7], [2.38, 7.92, 36.7], [0.66, 4.96, 35.9], [4.61, 4.85, 35.9], [4.37, 8.5, 35.74], [0.41, 7.24, 35.74], [6.81, 3.58, 34.97], [2.85, 6.23, 34.97], [1.89, 9.19, 34.52], [5.84, 6.54, 34.51], [4.33, 4.27, 33.74], [0.38, 5.53, 33.74], [0.13, 7.81, 33.58], [4.09, 7.92, 33.58], [2.36, 4.96, 32.79], [6.31, 4.85, 32.79], [6.07, 8.5, 32.63], [2.12, 7.24, 32.63], [0.6, 3.58, 31.86], [4.55, 6.23, 31.86], [3.59, 9.19, 31.4], [7.54, 6.54, 31.4], [6.03, 4.3, 30.64], [2.08, 5.5, 30.65], [1.85, 7.78, 30.52], [5.8, 7.96, 30.52], [4.06, 4.99, 29.65], [0.11, 4.78, 29.64], [7.81, 8.48, 29.61], [3.86, 7.25, 29.6], [2.3, 3.63, 28.7], [6.25, 6.24, 28.72], [5.32, 9.32, 28.47], [1.37, 6.42, 28.46], [7.66, 4.09, 27.28], [3.8, 5.82, 27.39], [3.73, 7.98, 27.55], [7.68, 7.76, 27.55], [5.79, 5.21, 26.43], [1.87, 4.95, 26.5], [1.74, 8.18, 26.35], [5.69, 7.57, 26.35], [3.99, 3.86, 26.07], [7.85, 6.11, 26.07]], "largest_force_eV_per_A": 0.038}, "run_times": ["structure search with the learned potential PET-MAD and D3 (228 atoms): 320 s on 16 vCPUs (AMD EPYC).", "r²SCAN+rVV10 potentials and edges of a bulk crystal in our DFT code, 2 runs (2 to 12 atoms): 4 to 7 s each on 16 vCPUs (AMD EPYC).", "HSE06 band edges of a bulk crystal in our DFT code, 2 runs (2 to 12 atoms): 4 to 5 s each on 16 vCPUs (AMD EPYC).", "r²SCAN+rVV10 relaxation of a slab in our DFT code, 3 runs (84 to 228 atoms): 22 to 441 s each on 16 vCPUs (AMD EPYC).", "r²SCAN+rVV10 single point of a slab in our DFT code, 3 runs (84 to 228 atoms): 45 to 227 s each on 16 vCPUs (AMD EPYC, Intel Xeon)."]}